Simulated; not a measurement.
{"formula": "Ba7Pd(BO3)6", "space_group": "R-3", "property": "infrared spectrum", "method": {"name": "r²SCAN, from the harmonic vibrations at Γ and the Born charges", "program": "dft", "known_error": "In our tests of r²SCAN on 200 measured infrared and Raman lines of 41 crystals, half of the frequencies were within 1.6% and nine in ten within 7%, soft ones worst, but no intensity was compared with a measurement."}, "notes": ["By symmetry, the optical modes are 15Ag + 15Eg, seen in Raman spectra alone; and 16Au + 16Eu, seen in infrared spectra alone.", "Only a few kinds of bond are examined in naming a mode's motion, so it may also stretch others.", "The lines are at their harmonic, transverse frequencies. Stability away from Γ wasn't calculated. Intensities are areas, averaged over directions and for a mole of the formula as it's written. A relative one has the largest as 100, and is null where symmetry forbids the line. Brackets give the direction of the field that is absorbed. Only the main shares of the kinetic energy are given.", "The remaining notes are on the crystal's structure and ground state.", "In our tests on compounds of Rh, Ir, Pd, Pt or Au with oxygen or a halogen, the gap in r²SCAN was typically 30 to 50% narrower than HSE06's, which may itself be too wide."], "values": {"infrared_active_lines": 32, "strongest_line_cm-1": 1115, "its_intensity_km_per_mol": 7917, "total_intensity_km_per_mol": 25509, "highest_polar_longitudinal_frequency_cm-1": 1334, "lines": [{"frequency_cm-1": 61, "symmetry": "Eu (⊥ c)", "relative_intensity": 0, "raman_active": false, "kinetic_energy": "Ba 88%"}, {"frequency_cm-1": 66, "symmetry": "Au (∥ c)", "relative_intensity": 0, "raman_active": false, "kinetic_energy": "Ba 91%"}, {"frequency_cm-1": 68, "symmetry": "Ag", "relative_intensity": null, "raman_active": true, "kinetic_energy": "Ba 90%"}, {"frequency_cm-1": 71, "symmetry": "Eg", "relative_intensity": null, "raman_active": true, "kinetic_energy": "Ba 97%"}, {"frequency_cm-1": 81, "symmetry": "Eu (⊥ c)", "relative_intensity": 0, "raman_active": false, "kinetic_energy": "Ba 94%"}, {"frequency_cm-1": 83, "symmetry": "Ag", "relative_intensity": null, "raman_active": true, "kinetic_energy": "Ba 83%, O 15%"}, {"frequency_cm-1": 91, "symmetry": "Au (∥ c)", "relative_intensity": 0, "raman_active": false, "kinetic_energy": "Ba 80%, O 16%"}, {"frequency_cm-1": 96, "symmetry": "Ag", "relative_intensity": null, "raman_active": true, "kinetic_energy": "Ba 95%"}, {"frequency_cm-1": 99, "symmetry": "Eg", "relative_intensity": null, "raman_active": true, "kinetic_energy": "Ba 94%"}, {"frequency_cm-1": 115, "symmetry": "Eu (⊥ c)", "relative_intensity": 4, "raman_active": false, "kinetic_energy": "Ba 70%, O 16%"}, {"frequency_cm-1": 121, "symmetry": "Au (∥ c)", "relative_intensity": 1, "raman_active": false, "kinetic_energy": "Ba 89%"}, {"frequency_cm-1": 129, "symmetry": "Eg", "relative_intensity": null, "raman_active": true, "kinetic_energy": "Ba 89%"}, {"frequency_cm-1": 134, "symmetry": "Au (∥ c)", "relative_intensity": 7, "raman_active": false, "kinetic_energy": "O 39%, Ba 34%, Pd 23%"}, {"frequency_cm-1": 146, "symmetry": "Eu (⊥ c)", "relative_intensity": 4, "raman_active": false, "kinetic_energy": "Ba 38%, O 32%, Pd 28%"}, {"frequency_cm-1": 153, "symmetry": "Ag", "relative_intensity": null, "raman_active": true, "kinetic_energy": "O 77%", "motion": "shifts BO₃ groups"}, {"frequency_cm-1": 159, "symmetry": "Eg", "relative_intensity": null, "raman_active": true, "kinetic_energy": "O 80%", "motion": "shifts BO₃ groups"}, {"frequency_cm-1": 168, "symmetry": "Eu (⊥ c)", "relative_intensity": 15, "raman_active": false, "kinetic_energy": "O 73%, Ba 19%"}, {"frequency_cm-1": 173, "symmetry": "Au (∥ c)", "relative_intensity": 2, "raman_active": false, "kinetic_energy": "O 80%"}, {"frequency_cm-1": 180, "symmetry": "Ag", "relative_intensity": null, "raman_active": true, "kinetic_energy": "O 89%"}, {"frequency_cm-1": 193, "symmetry": "Au (∥ c)", "relative_intensity": 0, "raman_active": false, "kinetic_energy": "O 69%"}, {"frequency_cm-1": 194, "symmetry": "Eu (⊥ c)", "relative_intensity": 2, "raman_active": false, "kinetic_energy": "O 79%", "motion": "shifts BO₃ groups"}, {"frequency_cm-1": 196, "symmetry": "Eg", "relative_intensity": null, "raman_active": true, "kinetic_energy": "O 91%", "motion": "turns BO₃ groups"}, {"frequency_cm-1": 224, "symmetry": "Ag", "relative_intensity": null, "raman_active": true, "kinetic_energy": "O 86%", "motion": "turns BO₃ groups"}, {"frequency_cm-1": 240, "symmetry": "Eg", "relative_intensity": null, "raman_active": true, "kinetic_energy": "O 88%"}, {"frequency_cm-1": 246, "symmetry": "Eu (⊥ c)", "relative_intensity": 12, "raman_active": false, "kinetic_energy": "O 84%"}, {"frequency_cm-1": 250, "symmetry": "Ag", "relative_intensity": null, "raman_active": true, "kinetic_energy": "O 83%", "motion": "shifts BO₃ groups"}, {"frequency_cm-1": 259, "symmetry": "Eu (⊥ c)", "relative_intensity": 5, "raman_active": false, "kinetic_energy": "O 91%", "motion": "turns BO₃ groups"}, {"frequency_cm-1": 266, "symmetry": "Eg", "relative_intensity": null, "raman_active": true, "kinetic_energy": "O 88%"}, {"frequency_cm-1": 267, "symmetry": "Au (∥ c)", "relative_intensity": 0, "raman_active": false, "kinetic_energy": "O 80%"}, {"frequency_cm-1": 272, "symmetry": "Eg", "relative_intensity": null, "raman_active": true, "kinetic_energy": "O 88%"}, {"frequency_cm-1": 284, "symmetry": "Au (∥ c)", "relative_intensity": 4, "raman_active": false, "kinetic_energy": "O 71%, Pd 18%"}, {"frequency_cm-1": 293, "symmetry": "Eu (⊥ c)", "relative_intensity": 2, "raman_active": false, "kinetic_energy": "O 78%", "motion": "shifts BO₃ groups"}, {"frequency_cm-1": 302, "symmetry": "Eg", "relative_intensity": null, "raman_active": true, "kinetic_energy": "O 92%", "motion": "turns BO₃ groups"}, {"frequency_cm-1": 303, "symmetry": "Ag", "relative_intensity": null, "raman_active": true, "kinetic_energy": "O 87%", "motion": "shifts BO₃ groups"}, {"frequency_cm-1": 308, "symmetry": "Au (∥ c)", "relative_intensity": 11, "raman_active": false, "kinetic_energy": "O 62%, Pd 32%"}, {"frequency_cm-1": 314, "symmetry": "Au (∥ c)", "relative_intensity": 3, "raman_active": false, "kinetic_energy": "O 96%", "motion": "turns BO₃ groups"}, {"frequency_cm-1": 332, "symmetry": "Ag", "relative_intensity": null, "raman_active": true, "kinetic_energy": "O 91%", "motion": "turns BO₃ groups"}, {"frequency_cm-1": 368, "symmetry": "Eu (⊥ c)", "relative_intensity": 7, "raman_active": false, "kinetic_energy": "O 61%, Pd 33%"}, {"frequency_cm-1": 565, "symmetry": "Eg", "relative_intensity": null, "raman_active": true, "kinetic_energy": "O 93%", "motion": "bends BO₃ groups"}, {"frequency_cm-1": 565, "symmetry": "Ag", "relative_intensity": null, "raman_active": true, "kinetic_energy": "O 93%", "motion": "bends BO₃ groups"}, {"frequency_cm-1": 583, "symmetry": "Au (∥ c)", "relative_intensity": 0, "raman_active": false, "kinetic_energy": "O 92%", "motion": "bends BO₃ groups"}, {"frequency_cm-1": 585, "symmetry": "Eu (⊥ c)", "relative_intensity": 1, "raman_active": false, "kinetic_energy": "O 92%", "motion": "bends BO₃ groups"}, {"frequency_cm-1": 595, "symmetry": "Eg", "relative_intensity": null, "raman_active": true, "kinetic_energy": "O 89%", "motion": "bends BO₃ groups"}, {"frequency_cm-1": 595, "symmetry": "Ag", "relative_intensity": null, "raman_active": true, "kinetic_energy": "O 88%", "motion": "bends BO₃ groups"}, {"frequency_cm-1": 601, "symmetry": "Au (∥ c)", "relative_intensity": 2, "raman_active": false, "kinetic_energy": "O 86%", "motion": "bends BO₃ groups"}, {"frequency_cm-1": 617, "symmetry": "Eu (⊥ c)", "relative_intensity": 1, "raman_active": false, "kinetic_energy": "O 86%", "motion": "bends BO₃ groups"}, {"frequency_cm-1": 730, "symmetry": "Eu (⊥ c)", "relative_intensity": 8, "raman_active": false, "kinetic_energy": "B 79%, O 21%", "motion": "bends BO₃ groups"}, {"frequency_cm-1": 736, "symmetry": "Au (∥ c)", "relative_intensity": 2, "raman_active": false, "kinetic_energy": "B 77%, O 22%", "motion": "bends BO₃ groups"}, {"frequency_cm-1": 740, "symmetry": "Eg", "relative_intensity": null, "raman_active": true, "kinetic_energy": "B 79%, O 21%", "motion": "bends BO₃ groups"}, {"frequency_cm-1": 747, "symmetry": "Ag", "relative_intensity": null, "raman_active": true, "kinetic_energy": "B 76%, O 24%", "motion": "bends BO₃ groups"}, {"frequency_cm-1": 899, "symmetry": "Eg", "relative_intensity": null, "raman_active": true, "kinetic_energy": "O 98%", "motion": "stretches B–O symmetrically"}, {"frequency_cm-1": 903, "symmetry": "Au (∥ c)", "relative_intensity": 2, "raman_active": false, "kinetic_energy": "O 97%", "motion": "stretches B–O symmetrically"}, {"frequency_cm-1": 904, "symmetry": "Ag", "relative_intensity": null, "raman_active": true, "kinetic_energy": "O 99%", "motion": "stretches B–O symmetrically"}, {"frequency_cm-1": 906, "symmetry": "Eu (⊥ c)", "relative_intensity": 0, "raman_active": false, "kinetic_energy": "O 97%", "motion": "stretches B–O symmetrically"}, {"frequency_cm-1": 1115, "symmetry": "Au (∥ c)", "relative_intensity": 100, "raman_active": false, "kinetic_energy": "B 72%, O 28%", "motion": "stretches B–O antisymmetrically"}, {"frequency_cm-1": 1136, "symmetry": "Eu (⊥ c)", "relative_intensity": 55, "raman_active": false, "kinetic_energy": "B 71%, O 29%", "motion": "stretches B–O antisymmetrically"}, {"frequency_cm-1": 1142, "symmetry": "Eg", "relative_intensity": null, "raman_active": true, "kinetic_energy": "B 70%, O 30%", "motion": "stretches B–O antisymmetrically"}, {"frequency_cm-1": 1192, "symmetry": "Ag", "relative_intensity": null, "raman_active": true, "kinetic_energy": "B 70%, O 30%", "motion": "stretches B–O antisymmetrically"}, {"frequency_cm-1": 1301, "symmetry": "Eu (⊥ c)", "relative_intensity": 58, "raman_active": false, "kinetic_energy": "B 74%, O 26%", "motion": "stretches B–O antisymmetrically"}, {"frequency_cm-1": 1313, "symmetry": "Eg", "relative_intensity": null, "raman_active": true, "kinetic_energy": "B 74%, O 26%", "motion": "stretches B–O antisymmetrically"}, {"frequency_cm-1": 1320, "symmetry": "Au (∥ c)", "relative_intensity": 9, "raman_active": false, "kinetic_energy": "B 73%, O 26%", "motion": "stretches B–O antisymmetrically"}, {"frequency_cm-1": 1322, "symmetry": "Ag", "relative_intensity": null, "raman_active": true, "kinetic_energy": "B 75%, O 25%", "motion": "stretches B–O antisymmetrically"}]}, "structure": {"cell": {"a": 13.068, "c": 9.537}, "sites": [["Ba", "3a", 0, 0, 0], ["Ba", "18f", 0.0365, 0.4678, 0.2994], ["Pd", "3b", 0, 0, 0.5], ["B", "18f", 0.057, 0.1881, 0.2545], ["O", "18f", 0.0096, 0.254, 0.2056], ["O", "18f", 0.0278, 0.1485, 0.3949], ["O", "18f", 0.0345, 0.866, 0.179]], "relaxed_in": "r²SCAN", "starting_structure": "a guess, made by putting other elements into another crystal's structure, and relaxing or resizing it with learned potentials"}, "ground_state": {"method": "r²SCAN", "program": "dft", "energy_above_hull_meV_per_atom": 0, "magnetic_order": "none"}, "notes_on_the_results": {"notes": ["The Born charges, as means over directions and each element's atoms, are 2.76 for Ba, 2.70 for Pd, 2.06 for B and −1.91 for O. A line's dipole needn't follow from the mean Born charges, since their principal values run from 2.17 to 3.64 for Ba, from 0.42 to 3.53 for B and from −3.34 to −0.93 for O."]}, "run_times": {"this_property": ["r²SCAN DFPT Γ-point phonons, permittivity and Born charges with their ground state (32 atoms, 28 k-points, further k-points of its own for the field's response): 91 s on 16 vCPUs (AMD EPYC)."]}}